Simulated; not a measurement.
{"formula": "Ta3AsS3", "space_group": "P6_3/m", "property": "Bader charges", "method": {"name": "r²SCAN, with Bader's analysis of the density", "program": "our DFT code", "known_error": "In our tests on over 100 crystals, our DFT code's and VASP's mean charges of an element differed by 0.01 e in the median, and by about 0.3 e at most, in perchlorates, where our DFT code's match a calculation with all the electrons."}, "notes": ["A Bader charge is not an oxidation state: in a salt it's usually smaller, and in an alloy it also counts how the atoms share the space.", "Our own script averages the atoms' charges, and gives any maximum of the density on a bond between two like atoms of a non-metal or metalloid to those atoms.", "Electrons between the atoms, as in an electride, count as an atom's unless the density has a maximum there.", "The values leave out spin–orbit coupling."], "structure": {"cell": {"a": 9.602, "c": 3.494}, "sites": [["Ta", "6h", 0.4837, 0.1128, 0.25], ["As", "2c", "1/3", "2/3", 0.25], ["S", "6h", 0.3463, 0.2903, 0.25]], "relaxed_in": "r²SCAN", "starting_structure": "a guess, made by putting other elements into a structure that a learned potential had relaxed, and scaling its cell"}, "values": {"mean_charges_e": {"Ta": 1.49, "As": -1.28, "S": -1.07}, "mean_basin_volumes_Å3": {"Ta": 13.5, "As": 20.1, "S": 23.8}}, "ground_state": {"method": "r²SCAN", "program": "our DFT code", "energy_above_hull_meV_per_atom": 58, "magnetic_order": "none"}, "notes_on_the_results": {"notes": ["The basins leave out 5% of the cell, where the density is under 0.001 electrons per bohr³."]}, "run_times": {"this_property": ["Our DFT code, r²SCAN single point with Bader charges (14 atoms, 378 k-points): 15 s on 16 vCPUs (AMD EPYC)."]}}